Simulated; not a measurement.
{"series": "Adsorption of the monoaminosilanes on TiN(111), with a full layer of O in the places of the next N, and H on one O in three", "what_changes": "the amino group", "about": "These values are gathered from the members' own records, and the series may have further members that aren't given here. A pair of members is compared in the methods that have both. The methods disagree on it if two put it in opposite orders, each by more than any stated margin, and it's otherwise too close to tell if one is within that margin. Signs are counted likewise. A percentage is null where the mean size is within the margin. Agreement between methods doesn't show that they're right.", "quantities": [{"quantity": "adsorption energy, in eV", "methods_and_checks": ["Plane-wave PAW DFT, with one adsorbate in a periodic slab's cell. A learned potential proposed the poses, r²SCAN+rVV10 relaxed the best, and the other functionals took its lowest structure, which they relaxed again on metals and left as it was elsewhere, so another form may be lower in them. Each value is for the lowest structure found in which the adsorbate stays whole, counted from the clean slab and the free adsorbate, and is negative for binding. A member that reacted in every start, or in effect in its lowest structure, is missing. Reactions weren't searched for and no barrier was calculated, so a member with no remark on a lower product may be only metastable too. Members can also differ in their cell, as each one's coverage shows, and unlike surfaces in their slab's thickness and in how fully they're ended."], "members": [{"member": "SiH3(NMe2)", "note": "1.1 per nm²; hydrogen-bonded; its class is unchecked against measurements", "r²SCAN+rVV10": -0.94, "rev-vdW-DF2": -0.9, "vdW-DF2": -0.81}, {"member": "SiH3(NiPr2)", "note": "1.1 per nm²; hydrogen-bonded; its class is unchecked against measurements", "r²SCAN+rVV10": -0.97, "rev-vdW-DF2": -0.88, "vdW-DF2": -0.78}, {"member": "SiH3(NSi2H6)", "note": "1.1 per nm²; hydrogen-bonded; its class is unchecked against measurements", "r²SCAN+rVV10": -0.68, "rev-vdW-DF2": -0.67, "vdW-DF2": -0.62}], "agreement": {"margin": 0.05, "all methods": {"on_each_member's_sign": {"agree": 3, "disagree": 0}, "on_each_pair's_order": {"agree": 2, "disagree": 0, "too_close_to_tell": 1}}, "rev-vdW-DF2 against r²SCAN+rVV10": {"on_each_member's_sign": {"agree": 3, "disagree": 0}, "on_each_pair's_order": {"agree": 2, "disagree": 0, "too_close_to_tell": 1}, "mean_difference": 0.0467, "mean_absolute_difference_as_percent_of_the_mean_size": 5.4, "mean_absolute_difference_in_changes_between_members_as_percent_of_their_mean_size": 27.6}, "vdW-DF2 against r²SCAN+rVV10": {"on_each_member's_sign": {"agree": 3, "disagree": 0}, "on_each_pair's_order": {"agree": 2, "disagree": 0, "too_close_to_tell": 1}, "mean_difference": 0.127, "mean_absolute_difference_as_percent_of_the_mean_size": 14.7, "mean_absolute_difference_in_changes_between_members_as_percent_of_their_mean_size": 44.8}}}]}